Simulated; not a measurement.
{"formula": "Y4PtSn8", "space_group": "Pmm2", "property": "plasma frequency and Fermi velocity", "method": {"name": "r²SCAN", "program": "The DFT code and BoltzTraP2 26.3.1", "known_error": "In our tests on 28 metals, its plasma frequencies missed the measured ones by 13% in the median and were mostly too high, most of all in the magnets Fe and FeSn, at 1.7 and 2.6 times the measured."}, "notes": ["BoltzTraP2 interpolated the bands from 792 irreducible k-points. The sums over the Fermi surface are at 300 K, without spin–orbit coupling. The plasma frequency is Drude's, unscreened. All electrons are taken to have one mean free path λ, which isn't calculated. Correlations that make electrons heavier are left out."], "structure": {"cell": {"a": 4.351, "b": 4.387, "c": 17.465}, "sites": [["Y", "1a", 0, 0, 0], ["Y", "1b", 0, 0.5, 0.4827], ["Y", "1c", 0.5, 0, 0.1981], ["Y", "1d", 0.5, 0.5, 0.7009], ["Pt", "1a", 0, 0, 0.7721], ["Sn", "1a", 0, 0, 0.3426], ["Sn", "1a", 0, 0, 0.6251], ["Sn", "1b", 0, 0.5, 0.1608], ["Sn", "1b", 0, 0.5, 0.8617], ["Sn", "1c", 0.5, 0, 0.5161], ["Sn", "1c", 0.5, 0, 0.8631], ["Sn", "1d", 0.5, 0.5, 0.0473], ["Sn", "1d", 0.5, 0.5, 0.3368]], "relaxed_in": "r²SCAN", "starting_structure": "a guess, made by putting other elements into a known structure and scaling its cell"}, "values": {"plasma_frequency_eV": 3.74, "rms_fermi_velocity_1e5_m_per_s": 6.36, "resistivity_times_mean_free_path_1e-16_ohm_m2": 23.9, "lowest_plasma_frequency_eV": 2.13, "highest_plasma_frequency_eV": 4.59, "resistivity_times_mean_free_path_along_best_axis_1e-16_ohm_m2": 16.5, "resistivity_times_mean_free_path_along_worst_axis_1e-16_ohm_m2": 56.8}, "ground_state": {"method": "r²SCAN", "program": "dft", "energy_above_hull_meV_per_atom": 52, "magnetic_order": "none"}, "notes_on_the_results": {"notes": ["The plasma frequency is 4.59 eV along a, 4.04 along b and 2.13 along c, with a root mean square of 3.74. On their own k-mesh, these sums have 0.34 states per eV and atom at the Fermi level.", "The resistivity times λ is 16.5 × 10⁻¹⁶ Ω m² along a, 21.2 along b and 56.8 along c, with a harmonic mean of 23.9."]}, "run_times": {"this_property": ["r²SCAN single point with band energies, 7 runs (13 atoms, 160 k-points): from 19 s (bands at 56 k-points) to 70 s (bands at 320 k-points) on 16 vCPUs (AMD EPYC), summing to 5.4 min.", "BoltzTraP2, band interpolation and Boltzmann transport, 4 runs (13 atoms, 6 bands): from 3 s (56 irreducible k-points) to 4 s (792 irreducible k-points) on 4 vCPUs (AMD EPYC), summing to 14 s.", "Together these used 88 vCPU-minutes."]}}